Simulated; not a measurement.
{"formula": "CaScIn2", "space_group": "P4/mmm", "property": "plasma frequency and Fermi velocity", "method": {"name": "r²SCAN", "program": "The DFT code and BoltzTraP2 26.3.1", "known_error": "In our tests on 28 metals, its plasma frequencies missed the measured ones by 13% in the median and were mostly too high, most of all in the magnets Fe and FeSn, at 1.7 and 2.6 times the measured."}, "notes": ["BoltzTraP2 interpolated the bands from 484 irreducible k-points. The sums over the Fermi surface are at 300 K, without spin–orbit coupling. The plasma frequency is Drude's, unscreened. All electrons are taken to have one mean free path λ, which isn't calculated. Correlations that make electrons heavier are left out."], "structure": {"cell": {"a": 4.727, "c": 4.427}, "sites": [["Sc", "1a", 0, 0, 0], ["Ca", "1c", 0.5, 0.5, 0], ["In", "2e", 0, 0.5, 0.5]], "relaxed_in": "r²SCAN", "starting_structure": "a guess, made by putting other elements into a known structure and scaling its cell"}, "values": {"plasma_frequency_eV": 4.22, "rms_fermi_velocity_1e5_m_per_s": 7.65, "resistivity_times_mean_free_path_1e-16_ohm_m2": 22.7, "lowest_plasma_frequency_eV": 2.89, "highest_plasma_frequency_eV": 4.74, "resistivity_times_mean_free_path_along_best_axis_1e-16_ohm_m2": 18.6, "resistivity_times_mean_free_path_along_worst_axis_1e-16_ohm_m2": 40.1}, "ground_state": {"method": "r²SCAN", "program": "dft", "energy_above_hull_meV_per_atom": 83, "magnetic_order": "none"}, "notes_on_the_results": {"notes": ["The plasma frequency is 4.74 eV in the ab plane and 2.89 along c, with a root mean square of 4.22. On their own k-mesh, these sums have 0.29 states per eV and atom at the Fermi level.", "The resistivity times λ is 18.6 × 10⁻¹⁶ Ω m² in the ab plane and 40.1 along c, with a harmonic mean of 22.7."]}, "run_times": {"this_property": ["r²SCAN single point with band energies, 5 runs (4 atoms, 432 k-points): from 8 s (bands at 80 k-points) to 13 s (bands at 320 k-points) on 4 vCPUs (AMD EPYC), summing to 55 s.", "BoltzTraP2, band interpolation and Boltzmann transport, 3 runs (4 atoms, 6 bands): from 10 s (80 irreducible k-points) to 12 s (484 irreducible k-points) on 4 vCPUs (AMD EPYC), summing to 32 s.", "Together these used 5.8 vCPU-minutes."]}}